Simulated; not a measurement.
{"material": "C2/c Pd₅B₂(100) on P4₂/m La₂Pd₂O₅(110)", "family": "metals on semiconductors and insulators", "design": {"substrate": "La2Pd2O5", "film": "Pd5B2", "fit": 1}, "method": "One abrupt interface between two stoichiometric slabs in vacuum, at 0 K, with the film strained to the substrate. Indices are on the axes of each space group's standard setting. Each crystal was relaxed beforehand in r²SCAN+rVV10 in VASP. The learned potential PET-MAD ranked its faces and endings, and with D3 chose the arrangement, and but for magnetic metals and some other magnets set the film's thinning and inner displacements and each slab's far face, which DFT holds as they are. r²SCAN+rVV10 in our DFT code (PAW, 480 eV, dipole correction) relaxed up to 6 Å on each side of the interface, and the same atoms of each slab alone, for up to three pairs of endings. The values are those of the pair with the highest work of separation less the cost of its two cuts, which is the potential's less what the bare slabs gain in DFT. Band edges are those of the unstrained bulk crystals in HSE06, plus any spin–orbit shift from r²SCAN in VASP, lined up by the atoms' potentials in each slab's middle, and followed to the interface along any field there.", "check_against_measurements": {"summary": "The barriers were compared with published measurements on 249 pairs, whatever face was measured and with a pair's two barriers related by its measured gap, and were 0.45 eV off for electrons and 0.53 for holes (root mean square), with the largest misses on wide gaps. Their differences between two substrates under one metal beat predicting none, though for electrons only narrowly without the gaps of over 5 eV, but those between two metals on one substrate didn't: they were 0.44 eV off against 0.38, though 70% of those measured at 0.2 eV or more had the right sign. The works were compared with those of 62 pairs, mostly from liquid drops on ceramics or glass and then raised by 28% (the median by which the solid metals' calculated surface energies exceed their liquids' measured surface tensions), and were 0.76 J/m² too high on average, most of all on nitrides, SiC and diamond, and their differences were worse than predicting none (1.04 against 0.54 J/m²). The dipole is unchecked. Where two metals' barriers were calculated to differ by 0.65 eV or more, the measured difference was typically a third of that, so a ranking of metals is the calculation's, and may not hold in real contacts. The 25 electron barriers that were calculated at 0.6 eV or less, with 1.5 eV or more for holes, were 0.5 eV too low on average. About a fifth of the library was added after this comparison: most of its magnets, ordered alloys and semimetals, every crystal of over 24 atoms, and those with Pr, Nd or a noble gas. Eleven electron barriers with those metals, seven of them Cr's, were then 0.77 eV off, or 0.43 without Cr on BN, which was 2.2 eV too low. Three more were stopped unfinished.", "properties": {"electron barrier": {"bar": "missed, with an error in a change of substrate of 0.63 eV, against a bar of 0.40 and 1.31 for predicting no change", "least_change_taken_as_resolved": "0.65 eV"}, "hole barrier": {"bar": "missed, with an error in a change of substrate of 0.80 eV, against a bar of 0.40 and 1.71 for predicting no change", "least_change_taken_as_resolved": "0.8 eV"}}, "failed": {"a barrier's change between two metals on one substrate": "an error of 0.44 eV, against a bar of 0.40 and 0.38 for predicting no change", "work of separation": "an error in a change of 1.04 J/m², against a bar of 0.45 and 0.54 for predicting no change"}}, "known_limit": "Against measurements of liquid metals on crystals with a gap, this method's works of separation did worse than predicting no change. They are those of ideal, clean faces, and can be many times the measured ones, above all on diamond, SiC and nitrides.", "warnings": ["Nothing tests how far the two crystals would react in time, or whether this interface could be grown. Other faces, endings or oxygen contents can give very different values."], "caution": "Some of these results are doubtful; see the notes after them.", "substrate": {"formula": "La2Pd2O5", "space_group": "P4_2/m", "lattice_lengths_A": [6.678, 6.678, 5.611], "face": "(110)", "cells_in_the_ending": 1, "outer_planes_before_relaxing": "LaO₂, Pd at 0.5 Å, LaO₂ at 1.0 Å, Pd at 1.4 Å", "on_the_relaxed_bare_face": "each element's outermost atom lies at a depth of 0.0 Å for O, 0.2 Å for La and 0.4 Å for Pd", "hse06_gap_eV": 2.86, "r2scan_rvv10_gap_without_spin_orbit_coupling_eV": 1.48, "spin_orbit_coupling_included": true, "bare_ionisation_energy_eV": 4.85, "bare_electron_affinity_eV": 1.99}, "film": {"formula": "Pd5B2", "space_group": "C2/c", "lattice_lengths_A": [12.818, 4.963, 5.477], "face": "(100)", "cells_in_the_ending": 1, "outer_planes_before_relaxing": "Pd₂B₂, Pd₂ at 1.5 Å, Pd₂ at 2.4 Å", "on_the_relaxed_bare_face": "each element's outermost atom lies at a depth of 0.0 Å for Pd and 0.4 Å for B", "note": "The lattice lengths are the unstrained crystal's, and the bare levels the strained film's.", "bare_work_function_eV": 4.91}, "fit": "2 cells of Pd₅B₂(100) on 1 of La₂Pd₂O₅(110), with [001] along [001], in 53.0 Å² and 146 atoms; the film is strained by +2.5% and −4.9% in the plane and +2.3% along its normal", "values": {"electron_barrier_eV": 0.65, "hole_barrier_eV": 2.21, "work_of_separation_J_per_m2": 2.16, "shortest_distance_across_A": 1.37, "interface_dipole_eV": 2.27}, "standard_errors": {"electron_barrier_eV": 0.2, "hole_barrier_eV": 0.2, "interface_dipole_eV": 0.2}, "definitions": {"electron_barrier_eV": "The substrate's conduction edge less the Fermi level.", "hole_barrier_eV": "The Fermi level less the substrate's valence edge.", "work_of_separation_J_per_m2": "The energy to part the interface into two relaxed slabs, with the film still strained.", "shortest_distance_across_A": "The shortest distance between an atom of the substrate and one of the film.", "interface_dipole_eV": "How far joining raises the film's levels against the substrate's, from where a common vacuum level puts them.", "standard_errors": "Rough allowances for tied endings, a field in a slab, charge in r²SCAN's bands or a semimetal's gap on the k-mesh. They aren't statistical, and leave out the method's own error."}, "search": ["the learned potential PET-MAD, with D3's dispersion, relaxed 96 placings of 6 pairs of endings, and has a work of separation of 2.37 J/m² for this one", "La₂Pd₂O₅ ends, before relaxing and in one cell of its face, in LaO₂, Pd at 0.5 Å, LaO₂ at 1.0 Å, Pd at 1.4 Å", "Pd₅B₂ ends, before relaxing and in one cell of its face, in Pd₂B₂, Pd₂ at 1.5 Å, Pd₂ at 2.4 Å"], "other_endings": ["in the same DFT with Pd₅B₂ ending in Pd₂, Pd₂B₂ at 1.4 Å, Pd₂ at 2.7 Å, which ranks 0.56 J/m² behind: electron barrier 0.73 eV, hole barrier 2.13 eV, dipole +1.48 eV and work of separation 1.64 J/m², with a bare work function of 4.20 eV for Pd₅B₂ and Pd–O nearest across (its joined cell's furthest atom, of Pd, moved 0.37 Å)", "in the same DFT with Pd₅B₂ ending in Pd₂, Pd₂B₂ at 1.3 Å, Pd₂ at 2.7 Å, which ranks 0.56 J/m² behind: electron barrier 0.73 eV, hole barrier 2.13 eV, dipole +1.65 eV and work of separation 1.60 J/m², with a bare work function of 4.37 eV for Pd₅B₂ and Pd–O nearest across (its joined cell's furthest atom, of Pd, moved 0.30 Å)"], "bonding": "shortest distance across 1.37 Å (B–O, the film's atom first); contacts within 1.17 times their covalent radii and 0.7 Å of both atoms' shortest: B–O 3.8 per nm² at 1.37–1.38 Å, Pd–Pd 3.8 per nm² at 2.84–2.94 Å, B–La 3.8 per nm² at 2.97–3.36 Å, Pd–La 11.3 per nm² at 3.05–3.51 Å", "structure": {"cell_A": [[5.611, 0.0, 0.0], [0.0, 9.444, 0.0], [0.0, 0.0, 50.4]], "symbols": "O O La Pd O O La Pd O O Pd La O O Pd La O O O O La Pd O O La Pd O O Pd La O O Pd La O O O O La Pd O O La Pd O O Pd La O O Pd La O O O O La Pd O O La Pd O O Pd La O O Pd La O O O O La Pd O O La Pd O O Pd La O O Pd La O O Pd Pd Pd Pd B B Pd Pd Pd Pd B B Pd Pd Pd Pd Pd Pd B B Pd Pd Pd Pd B B Pd Pd Pd Pd Pd Pd B B Pd Pd Pd Pd B B Pd Pd Pd Pd Pd Pd B B Pd Pd Pd Pd B B Pd Pd", "substrate_atoms": 90, "positions_from_the_learned_potential_A": [[1.45, 3.62, 7.27], [4.16, 3.63, 7.27], [5.61, 8.3, 7.43], [2.8, 5.05, 7.67], [4.2, 6.57, 8.05], [1.41, 6.57, 8.05], [2.81, 1.97, 8.3], [0.0, 3.37, 8.6], [4.23, 9.4, 8.81], [1.38, 9.4, 8.8], [5.61, 6.08, 9.45], [2.81, 7.66, 9.76], [1.38, 2.85, 10.05], [4.24, 2.85, 10.05], [2.8, 4.28, 10.43], [0.0, 0.75, 10.72], [4.17, 5.72, 10.87], [1.44, 5.72, 10.87], [1.43, 8.5, 11.84], [4.18, 8.5, 11.84], [5.61, 3.98, 11.99], [2.81, 0.45, 12.37], [4.25, 1.86, 12.75], [1.36, 1.86, 12.75], [2.81, 6.47, 12.98], [0.0, 8.09, 13.27], [4.21, 4.72, 13.72], [1.4, 4.72, 13.72], [0.0, 1.35, 14.17], [2.81, 2.97, 14.46], [1.36, 7.58, 14.69], [4.25, 7.58, 14.69], [2.81, 8.99, 15.07], [0.0, 5.46, 15.47], [4.17, 0.97, 15.58], [1.45, 0.97, 15.58], [1.45, 3.76, 16.58], [4.17, 3.76, 16.58], [0.0, 8.7, 16.69], [2.81, 5.18, 17.09], [4.25, 6.58, 17.48], [1.36, 6.58, 17.48], [2.81, 1.75, 17.7], [0.0, 3.37, 17.99], [4.21, 0.0, 18.44], [1.4, 0.0, 18.44], [0.0, 6.07, 18.89], [2.81, 7.7, 19.18], [1.36, 2.86, 19.41], [4.25, 2.86, 19.41], [2.81, 4.27, 19.79], [0.0, 0.74, 20.19], [4.17, 5.69, 20.3], [1.45, 5.69, 20.3], [1.45, 8.48, 21.3], [4.17, 8.48, 21.3], [0.0, 3.98, 21.41], [2.81, 0.45, 21.81], [4.25, 1.86, 22.2], [1.36, 1.86, 22.2], [2.81, 6.47, 22.42], [0.0, 8.09, 22.71], [4.21, 4.72, 23.16], [1.4, 4.72, 23.16], [0.0, 1.35, 23.62], [2.81, 2.97, 23.9], [1.36, 7.58, 24.13], [4.25, 7.58, 24.13], [2.81, 8.99, 24.51], [5.61, 5.47, 24.89], [4.18, 0.95, 25.03], [1.43, 0.95, 25.03], [1.44, 3.78, 26.0], [4.14, 3.77, 25.99], [0.0, 8.69, 26.15], [2.8, 5.18, 26.56], [4.28, 6.54, 26.99], [1.36, 6.59, 26.97], [2.79, 1.72, 27.05], [5.59, 3.36, 27.37], [4.23, 9.44, 27.95], [1.4, 9.44, 27.97], [0.04, 6.06, 28.42], [2.82, 7.7, 28.59], [1.37, 2.82, 28.73], [4.2, 2.77, 28.71], [2.81, 4.14, 29.28], [5.61, 1.06, 29.54], [4.28, 5.49, 29.87], [1.54, 5.78, 29.83], [1.61, 5.3, 43.13], [4.42, 1.29, 43.13], [3.56, 3.68, 41.89], [0.75, 2.91, 41.89], [5.54, 4.83, 41.82], [2.73, 1.76, 41.83], [1.49, 5.34, 40.43], [4.3, 1.25, 40.43], [5.19, 3.62, 39.42], [2.38, 2.97, 39.42], [1.19, 4.2, 38.17], [3.99, 2.4, 38.17], [3.12, 5.22, 37.97], [0.31, 1.36, 37.97], [2.32, 2.94, 36.7], [5.13, 3.64, 36.7], [4.29, 1.35, 35.4], [1.49, 5.21, 35.36], [0.61, 2.41, 35.23], [3.45, 4.19, 35.32], [2.26, 2.93, 34.0], [5.03, 3.68, 34.0], [0.3, 1.32, 32.82], [2.87, 5.39, 32.66], [2.1, 2.09, 32.01], [4.4, 5.18, 31.2], [3.91, 3.03, 31.6], [0.99, 3.64, 31.49], [1.61, 0.58, 43.13], [4.42, 6.01, 43.13], [3.56, 8.4, 41.89], [0.75, 7.63, 41.89], [5.54, 0.1, 41.82], [2.73, 6.48, 41.83], [1.49, 0.62, 40.43], [4.3, 5.97, 40.43], [5.19, 8.35, 39.42], [2.38, 7.69, 39.42], [1.19, 8.92, 38.17], [3.99, 7.12, 38.17], [3.12, 0.5, 37.97], [0.31, 6.09, 37.97], [2.32, 7.66, 36.7], [5.13, 8.36, 36.7], [4.3, 6.08, 35.37], [1.49, 0.51, 35.42], [0.65, 7.1, 35.32], [3.4, 8.9, 35.24], [2.22, 7.63, 34.0], [5.06, 8.37, 34.02], [0.08, 5.94, 32.68], [3.12, 0.51, 32.74], [1.52, 6.15, 31.15], [4.94, 9.14, 32.06], [3.83, 7.62, 31.43], [1.16, 8.27, 31.53]], "relaxed_positions_A": [[1.45, 3.62, 7.27], [4.16, 3.63, 7.27], [5.61, 8.3, 7.43], [2.8, 5.05, 7.67], [4.2, 6.57, 8.05], [1.41, 6.57, 8.05], [2.81, 1.97, 8.3], [0.0, 3.37, 8.6], [4.23, 9.4, 8.81], [1.38, 9.4, 8.8], [5.61, 6.08, 9.45], [2.81, 7.66, 9.76], [1.38, 2.85, 10.05], [4.24, 2.85, 10.05], [2.8, 4.28, 10.43], [0.0, 0.75, 10.72], [4.17, 5.72, 10.87], [1.44, 5.72, 10.87], [1.43, 8.5, 11.84], [4.18, 8.5, 11.84], [5.61, 3.98, 11.99], [2.81, 0.45, 12.37], [4.25, 1.86, 12.75], [1.36, 1.86, 12.75], [2.81, 6.47, 12.98], [0.0, 8.09, 13.27], [4.21, 4.72, 13.72], [1.4, 4.72, 13.72], [0.0, 1.35, 14.17], [2.81, 2.97, 14.46], [1.36, 7.58, 14.69], [4.25, 7.58, 14.69], [2.81, 8.99, 15.07], [0.0, 5.46, 15.47], [4.17, 0.97, 15.58], [1.45, 0.97, 15.58], [1.45, 3.76, 16.58], [4.17, 3.76, 16.58], [0.0, 8.7, 16.69], [2.81, 5.18, 17.09], [4.25, 6.58, 17.48], [1.36, 6.58, 17.48], [2.81, 1.75, 17.7], [0.0, 3.37, 17.99], [4.21, 0.0, 18.44], [1.4, 0.0, 18.44], [0.0, 6.07, 18.89], [2.81, 7.7, 19.18], [1.36, 2.86, 19.41], [4.25, 2.86, 19.41], [2.81, 4.27, 19.79], [0.0, 0.74, 20.19], [4.17, 5.69, 20.3], [1.45, 5.69, 20.3], [1.45, 8.48, 21.3], [4.17, 8.48, 21.3], [0.0, 3.98, 21.41], [2.81, 0.45, 21.81], [4.25, 1.86, 22.2], [1.36, 1.86, 22.2], [2.81, 6.47, 22.42], [0.0, 8.09, 22.71], [4.21, 4.72, 23.16], [1.4, 4.72, 23.16], [0.0, 1.35, 23.62], [2.81, 2.97, 23.9], [1.36, 7.58, 24.13], [4.25, 7.58, 24.13], [2.81, 8.99, 24.51], [5.61, 5.47, 24.9], [4.18, 0.95, 25.03], [1.43, 0.95, 25.03], [1.45, 3.78, 25.98], [4.15, 3.77, 25.98], [0.02, 8.68, 26.18], [2.81, 5.18, 26.54], [4.27, 6.57, 26.98], [1.38, 6.61, 26.95], [2.81, 1.72, 27.07], [5.61, 3.38, 27.35], [4.24, 9.44, 27.97], [1.42, 9.43, 27.98], [0.06, 6.07, 28.42], [2.84, 7.68, 28.61], [1.39, 2.83, 28.7], [4.21, 2.8, 28.7], [2.81, 4.16, 29.31], [5.63, 1.11, 29.54], [4.28, 5.5, 29.88], [1.55, 5.78, 29.85], [1.56, 5.29, 43.16], [4.37, 1.28, 43.16], [3.51, 3.67, 41.92], [0.71, 2.89, 41.93], [5.49, 4.82, 41.86], [2.69, 1.75, 41.86], [1.45, 5.33, 40.46], [4.26, 1.24, 40.46], [5.14, 3.61, 39.46], [2.33, 2.95, 39.46], [1.15, 4.19, 38.2], [3.95, 2.39, 38.2], [3.08, 5.21, 38.01], [0.27, 1.35, 38.0], [2.28, 2.93, 36.73], [5.09, 3.63, 36.73], [4.25, 1.35, 35.39], [1.47, 5.2, 35.37], [0.59, 2.4, 35.27], [3.42, 4.19, 35.32], [2.26, 2.89, 34.02], [5.04, 3.69, 34.02], [0.27, 1.33, 32.82], [2.88, 5.39, 32.7], [2.09, 2.1, 32.0], [4.42, 5.16, 31.21], [3.91, 3.03, 31.67], [0.98, 3.68, 31.56], [1.56, 0.56, 43.16], [4.37, 6.0, 43.16], [3.51, 8.39, 41.92], [0.71, 7.62, 41.93], [5.49, 0.09, 41.86], [2.69, 6.47, 41.86], [1.45, 0.61, 40.46], [4.26, 5.96, 40.46], [5.14, 8.34, 39.46], [2.33, 7.68, 39.46], [1.15, 8.91, 38.2], [3.95, 7.11, 38.2], [3.08, 0.49, 38.01], [0.27, 6.07, 38.0], [2.28, 7.65, 36.73], [5.09, 8.35, 36.73], [4.27, 6.08, 35.39], [1.44, 0.5, 35.43], [0.61, 7.08, 35.33], [3.38, 8.89, 35.31], [2.23, 7.63, 34.03], [5.04, 8.38, 34.04], [0.08, 5.95, 32.71], [3.08, 0.5, 32.71], [1.52, 6.15, 31.18], [4.92, 9.15, 32.06], [3.83, 7.59, 31.49], [1.14, 8.26, 31.62]], "largest_force_eV_per_A": 0.017}, "notes_on_the_results": {"warnings": ["The Fermi level has reached r²SCAN's own conduction band, whose carriers hold it back, so the barriers are less sure. The edges are read just behind the relaxed atoms."]}, "run_times": ["structure search with the learned potential PET-MAD and D3 (146 atoms): 674 s on 16 vCPUs (AMD EPYC).", "r²SCAN+rVV10 potentials and edges of a bulk crystal in our DFT code (18 atoms): 8 s on 16 vCPUs (AMD EPYC).", "HSE06 band edges of a bulk crystal in our DFT code (18 atoms): 20 s on 16 vCPUs (Intel Xeon).", "r²SCAN+rVV10 relaxation of a slab in our DFT code, 7 runs (56 to 146 atoms): 65 to 1,331 s each on 16 vCPUs (AMD EPYC, Intel Xeon).", "r²SCAN+rVV10 single point of a slab in our DFT code, 7 runs (56 to 146 atoms): 59 to 848 s each on 16 vCPUs (AMD EPYC, Intel Xeon)."]}